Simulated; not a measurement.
{"series": "Ordered monolayers: R–SH → RS* + ½ H₂; bare Co(0001); 4.76 molecules per nm²", "what_changes": "the tail", "about": "These values are gathered from the members' own records, and the series may have further members that aren't given here. A pair of members is compared in the methods that have both. The methods disagree on it if two put it in opposite orders, each by more than any stated margin, and it's otherwise too close to tell if one is within that margin. Signs are counted likewise. A percentage is null where the mean size is within the margin. Agreement between methods doesn't show that they're right.", "quantities": [{"quantity": "the energy of the equation, per molecule, in eV", "methods_and_checks": ["Plane-wave PAW DFT in VASP 6.6.1, at 0 K with no vibrations. rev-vdW-DF2 relaxed the structures, and r²SCAN+rVV10, optB88-vdW and BEEF-vdW are single points on those. These calculations missed our marks against measured monolayers, as their changes of work function are off by 69 to 87%, mostly too negative, and their energies are unchecked. A second, harder search of 55 random layers found a packing over 0.1 eV lower for 3 of them, by up to 0.3 eV (16%). It moved their changes of work function, which depend strongly on the packing, by about 0.14 eV (12%) on average, and by up to 1.6 eV."], "members": [{"member": "R = ethyl", "rev-vdW-DF2": -1.81, "r²SCAN+rVV10": -1.81, "optB88-vdW": -1.79, "BEEF-vdW": -1.27}, {"member": "R = butyl", "rev-vdW-DF2": -1.97, "r²SCAN+rVV10": -1.95, "optB88-vdW": -2.03, "BEEF-vdW": -1.42}, {"member": "R = phenyl", "rev-vdW-DF2": -1.95, "r²SCAN+rVV10": -1.98, "optB88-vdW": -2.0, "BEEF-vdW": -1.35}, {"member": "R = octyl", "rev-vdW-DF2": -2.31, "r²SCAN+rVV10": -2.3, "optB88-vdW": -2.52, "BEEF-vdW": -1.65}, {"member": "R = 11-aminoundecyl", "rev-vdW-DF2": -2.67, "r²SCAN+rVV10": -2.69, "optB88-vdW": -3.01, "BEEF-vdW": -1.89}, {"member": "R = 11-hydroxyundecyl", "rev-vdW-DF2": -2.63, "r²SCAN+rVV10": -2.64, "optB88-vdW": -2.97, "BEEF-vdW": -1.89}, {"member": "R = undec-10-enyl", "rev-vdW-DF2": -2.53, "r²SCAN+rVV10": -2.54, "optB88-vdW": -2.82, "BEEF-vdW": -1.86}, {"member": "R = undecyl", "rev-vdW-DF2": -2.57, "r²SCAN+rVV10": -2.56, "optB88-vdW": -2.87, "BEEF-vdW": -1.85}, {"member": "R = 12,12,12-trifluorododecyl", "rev-vdW-DF2": -2.67, "r²SCAN+rVV10": -2.7, "optB88-vdW": -3.05, "BEEF-vdW": -1.99}, {"member": "R = biphenyl-4-yl", "rev-vdW-DF2": -2.32, "r²SCAN+rVV10": -2.36, "optB88-vdW": -2.51, "BEEF-vdW": -1.63}, {"member": "R = dodecyl", "rev-vdW-DF2": -2.64, "r²SCAN+rVV10": -2.65, "optB88-vdW": -2.99, "BEEF-vdW": -1.89}, {"member": "R = octadecyl", "rev-vdW-DF2": -3.15, "r²SCAN+rVV10": -3.19, "optB88-vdW": -3.71, "BEEF-vdW": -2.15}], "agreement": {"margin": 0.1, "all methods": {"on_each_member's_sign": {"agree": 12, "disagree": 0}, "on_each_pair's_order": {"agree": 49, "disagree": 0, "too_close_to_tell": 17}}, "r²SCAN+rVV10 against rev-vdW-DF2": {"on_each_member's_sign": {"agree": 12, "disagree": 0}, "on_each_pair's_order": {"agree": 52, "disagree": 0, "too_close_to_tell": 14}, "mean_difference": -0.0125, "mean_absolute_difference_as_percent_of_the_mean_size": 0.8, "mean_absolute_difference_in_changes_between_members_as_percent_of_their_mean_size": 5.5}, "optB88-vdW against rev-vdW-DF2": {"on_each_member's_sign": {"agree": 12, "disagree": 0}, "on_each_pair's_order": {"agree": 52, "disagree": 0, "too_close_to_tell": 14}, "mean_difference": -0.254, "mean_absolute_difference_as_percent_of_the_mean_size": 10.6, "mean_absolute_difference_in_changes_between_members_as_percent_of_their_mean_size": 43.6}, "BEEF-vdW against rev-vdW-DF2": {"on_each_member's_sign": {"agree": 12, "disagree": 0}, "on_each_pair's_order": {"agree": 49, "disagree": 0, "too_close_to_tell": 17}, "mean_difference": 0.698, "mean_absolute_difference_as_percent_of_the_mean_size": 28.7, "mean_absolute_difference_in_changes_between_members_as_percent_of_their_mean_size": 30.4}}}, {"quantity": "the change of work function, in eV", "methods_and_checks": ["Plane-wave PAW DFT in VASP 6.6.1, at 0 K with no vibrations. rev-vdW-DF2 relaxed the structures, and r²SCAN+rVV10, optB88-vdW and BEEF-vdW are single points on those. These calculations missed our marks against measured monolayers, as their changes of work function are off by 69 to 87%, mostly too negative, and their energies are unchecked. A second, harder search of 55 random layers found a packing over 0.1 eV lower for 3 of them, by up to 0.3 eV (16%). It moved their changes of work function, which depend strongly on the packing, by about 0.14 eV (12%) on average, and by up to 1.6 eV."], "members": [{"member": "R = ethyl", "rev-vdW-DF2": -2.0, "r²SCAN+rVV10": -2.12, "optB88-vdW": -1.95, "BEEF-vdW": -1.79}, {"member": "R = butyl", "rev-vdW-DF2": -1.9, "r²SCAN+rVV10": -1.97, "optB88-vdW": -1.84, "BEEF-vdW": -1.71}, {"member": "R = phenyl", "rev-vdW-DF2": -1.91, "r²SCAN+rVV10": -1.97, "optB88-vdW": -1.88, "BEEF-vdW": -1.7}, {"member": "R = octyl", "rev-vdW-DF2": -1.89, "r²SCAN+rVV10": -1.96, "optB88-vdW": -1.84, "BEEF-vdW": -1.71}, {"member": "R = 11-aminoundecyl", "rev-vdW-DF2": -1.85, "r²SCAN+rVV10": -1.91, "optB88-vdW": -1.79, "BEEF-vdW": -1.65}, {"member": "R = 11-hydroxyundecyl", "rev-vdW-DF2": -2.58, "r²SCAN+rVV10": -2.66, "optB88-vdW": -2.53, "BEEF-vdW": -2.37}, {"member": "R = undec-10-enyl", "rev-vdW-DF2": -1.49, "r²SCAN+rVV10": -1.53, "optB88-vdW": -1.44, "BEEF-vdW": -1.3}, {"member": "R = undecyl", "rev-vdW-DF2": -1.83, "r²SCAN+rVV10": -1.89, "optB88-vdW": -1.78, "BEEF-vdW": -1.64}, {"member": "R = 12,12,12-trifluorododecyl", "rev-vdW-DF2": -0.25, "r²SCAN+rVV10": -0.29, "optB88-vdW": -0.2, "BEEF-vdW": -0.05}, {"member": "R = biphenyl-4-yl", "rev-vdW-DF2": -1.84, "r²SCAN+rVV10": -1.89, "optB88-vdW": -1.77, "BEEF-vdW": -1.64}, {"member": "R = dodecyl", "rev-vdW-DF2": -1.92, "r²SCAN+rVV10": -1.99, "optB88-vdW": -1.88, "BEEF-vdW": -1.74}, {"member": "R = octadecyl", "rev-vdW-DF2": -1.86, "r²SCAN+rVV10": -1.93, "optB88-vdW": -1.82, "BEEF-vdW": -1.67}], "agreement": {"margin": 0.3, "all methods": {"on_each_member's_sign": {"agree": 11, "disagree": 0, "too_close_to_tell": 1}, "on_each_pair's_order": {"agree": 30, "disagree": 0, "too_close_to_tell": 36}}, "r²SCAN+rVV10 against rev-vdW-DF2": {"on_each_member's_sign": {"agree": 11, "disagree": 0, "too_close_to_tell": 1}, "on_each_pair's_order": {"agree": 30, "disagree": 0, "too_close_to_tell": 36}, "mean_difference": -0.0658, "mean_absolute_difference_as_percent_of_the_mean_size": 3.7, "mean_absolute_difference_in_changes_between_members_as_percent_of_their_mean_size": 4.7}, "optB88-vdW against rev-vdW-DF2": {"on_each_member's_sign": {"agree": 11, "disagree": 0, "too_close_to_tell": 1}, "on_each_pair's_order": {"agree": 30, "disagree": 0, "too_close_to_tell": 36}, "mean_difference": 0.05, "mean_absolute_difference_as_percent_of_the_mean_size": 2.8, "mean_absolute_difference_in_changes_between_members_as_percent_of_their_mean_size": 2.4}, "BEEF-vdW against rev-vdW-DF2": {"on_each_member's_sign": {"agree": 11, "disagree": 0, "too_close_to_tell": 1}, "on_each_pair's_order": {"agree": 30, "disagree": 0, "too_close_to_tell": 36}, "mean_difference": 0.196, "mean_absolute_difference_as_percent_of_the_mean_size": 11.0, "mean_absolute_difference_in_changes_between_members_as_percent_of_their_mean_size": 2.6}}}]}